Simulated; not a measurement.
{"material": "LiIrGa2", "structure_type": "space group Fm-3m", "space_group": "Fm-3m (225)", "method": "Plane-wave PAW DFT, on a perfect, fully ordered crystal. r²SCAN, PBEsol and RPBE each relaxed it at 0 K within its space group, and searched its primitive cell for a lower electronic or magnetic state. Each keeps its own lattice. The main method is r²SCAN, whose lattice and moments any further method takes, with no such search. Spin–orbit coupling is left out unless it's named. The values are thermal means at 295 K over the interpolated bands' Fermi surface, of both spins. ρλ is the resistivity times the mean free path if every state has the same path, and at equal specularity and reflection a lower one usually means that walls and grain boundaries cost less. Its mean is that of the mean conductivity. The ballistic conductance is per area of the named plane. Sheets are counted in the double-zone scheme where the space group sticks bands together. A separate HSE06 run did search for a lower state, and the doubts give its result. These values have no lab check of their own.", "conventional_cell_by_method": {"r²SCAN": {"a_A": 6.028}, "PBEsol": {"a_A": 6.0137}, "RPBE": {"a_A": 6.1426}}, "primitive_cell_in_r²SCAN": {"vectors_A": [[0.0, 3.014, 3.014], [3.014, 0.0, 3.014], [3.014, 3.014, 0.0]], "fractional_sites": [["Li", 0.0, 0.0, 0.0], ["Ir", 0.5, 0.5, 0.5], ["Ga", 0.25, 0.25, 0.25], ["Ga", 0.75, 0.75, 0.75]]}, "by_method": {"r²SCAN": {"rho_lambda_1e-16_ohm_m2": 8.28, "ballistic_conductance_1e15_S_m2": {"(001)": 0.916, "(110)": 0.896, "(111)": 0.903, "mean over all planes": 0.906}, "area_of_both_spins_per_A2": 36.9, "mean_speed_1e5_m_s": 9.6, "states_per_eV_and_atom": 0.355}, "PBEsol": {"rho_lambda_1e-16_ohm_m2": 8.07, "ballistic_conductance_1e15_S_m2": {"(001)": 0.943, "(110)": 0.917, "(111)": 0.922, "mean over all planes": 0.929}, "area_of_both_spins_per_A2": 37.9, "mean_speed_1e5_m_s": 9.08, "states_per_eV_and_atom": 0.381}, "RPBE": {"rho_lambda_1e-16_ohm_m2": 8.31, "ballistic_conductance_1e15_S_m2": {"(001)": 0.92, "(110)": 0.888, "(111)": 0.895, "mean over all planes": 0.903}, "area_of_both_spins_per_A2": 36.8, "mean_speed_1e5_m_s": 8.62, "states_per_eV_and_atom": 0.414}, "r²SCAN with spin–orbit coupling": {"rho_lambda_1e-16_ohm_m2": 8.69, "ballistic_conductance_1e15_S_m2": {"(001)": 0.859, "(110)": 0.857, "(111)": 0.869, "mean over all planes": 0.863}, "area_of_both_spins_per_A2": 35.2, "mean_speed_1e5_m_s": 8.99, "states_per_eV_and_atom": 0.361}, "LAK": {"rho_lambda_1e-16_ohm_m2": 8.44, "ballistic_conductance_1e15_S_m2": {"(001)": 0.893, "(110)": 0.882, "(111)": 0.886, "mean over all planes": 0.889}, "area_of_both_spins_per_A2": 36.2, "mean_speed_1e5_m_s": 9.82, "states_per_eV_and_atom": 0.341}, "TASK": {"rho_lambda_1e-16_ohm_m2": 8.43, "ballistic_conductance_1e15_S_m2": {"(001)": 0.896, "(110)": 0.88, "(111)": 0.888, "mean over all planes": 0.89}, "area_of_both_spins_per_A2": 36.3, "mean_speed_1e5_m_s": 10.4, "states_per_eV_and_atom": 0.322}, "HSE06": {"rho_lambda_1e-16_ohm_m2": 8.41, "ballistic_conductance_1e15_S_m2": {"(001)": 0.9, "(110)": 0.881, "(111)": 0.892, "mean over all planes": 0.892}, "area_of_both_spins_per_A2": 36.4, "mean_speed_1e5_m_s": 11.0, "states_per_eV_and_atom": 0.298}}, "mean_rho_lambda": {"range_across_methods_as_percent_of_their_mean": 7.4, "over_copper's_in_the_same_functional": {"r²SCAN": 1.26, "PBEsol": 1.24, "RPBE": 1.2, "r²SCAN with spin–orbit coupling": 1.32, "LAK": 1.28, "TASK": 1.28, "HSE06": 1.28}}, "sheets_in_r²SCAN_at_0_K_with_at_least_1_percent_of_the_area": [{"copies": 1, "form": "open", "percent_of_the_area": 45.0, "mean_speed_1e5_m_s": 8.05}, {"copies": 1, "form": "open", "percent_of_the_area": 39.0, "mean_speed_1e5_m_s": 9.66}, {"copies": 1, "form": "closed, around holes", "percent_of_the_area": 14.0, "mean_speed_1e5_m_s": 14.8}, {"copies": 1, "form": "closed, around electrons", "percent_of_the_area": 1.6, "mean_speed_1e5_m_s": 4.94}], "percent_of_the_projected_states_within_0.1_eV_of_the_Fermi_level_in_r²SCAN": {"Li s": 1, "Li p": 1, "Ir s": 2, "Ir p": 3, "Ir d": 36, "Ga s": 7, "Ga p": 50, "Ga d": 1}, "notes_on_the_results": {"doubts": ["In HSE06 the program warned of a possible lower state, with a gap or unpaired spins, though true metals can get that warning too. A search of the primitive cell found none."]}, "run_times": ["r²SCAN relaxation of the crystal, with a search for lower electronic states, in the DFT code (4 atoms): 26 s on 32 vCPUs (Intel Xeon).", "PBEsol relaxation of the crystal, with a search for lower electronic states, in the DFT code (4 atoms): 19 s on 32 vCPUs (AMD EPYC).", "RPBE relaxation of the crystal, with a search for lower electronic states, in the DFT code (4 atoms): 54 s on 32 vCPUs (AMD EPYC).", "r²SCAN Fermi surface, in the DFT code (4 atoms): 7 s on 16 vCPUs (AMD EPYC).", "PBEsol Fermi surface, in the DFT code (4 atoms): 10 s on 16 vCPUs (Intel Xeon).", "RPBE Fermi surface, in the DFT code (4 atoms): 12 s on 16 vCPUs (Intel Xeon).", "r²SCAN with spin–orbit coupling Fermi surface, in the DFT code (4 atoms): 17 s on 16 vCPUs (Intel Xeon).", "LAK Fermi surface, in the DFT code (4 atoms): 4 s on 16 vCPUs (AMD EPYC 9R45).", "TASK Fermi surface, in the DFT code (4 atoms): 8 s on 16 vCPUs (Intel Xeon 6975P-C).", "HSE06 Fermi surface, in the DFT code (4 atoms): 20 s on 16 vCPUs (Intel Xeon Platinum 8488C).", "HSE06 Fermi surface after a search for lower electronic states, in the DFT code (4 atoms): 59 s on 16 vCPUs (Intel Xeon 6975P-C)."]}